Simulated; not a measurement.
{"formula": "MgB12H12", "space_group": "Cc", "property": "effective masses", "method": {"name": "r²SCAN+rVV10 without spin–orbit coupling or phonons, as the bare bands' conductivity masses, averaged over each edge's carriers at 300 K", "program": "The DFT code and BoltzTraP2 26.3.1", "known_error": "In our tests against HSE06 with spin–orbit coupling, r²SCAN's mean masses were 8% off for the electrons of 12 semiconductors and 13% off for the holes of nine, which were mostly too light."}, "notes": ["The layers lie in the ab plane.", "A carrier's mass is the harmonic mean over directions.", "The distance to the next band is the least at one k-point, among the states within 0.1 eV of the edge.", "Coordinates of k are in the reciprocal axes of the conventional cell.", "The remaining notes are on the crystal's structure and ground state.", "The gap in r²SCAN+rVV10 is typically 20 to 30% too narrow, by our tests."], "structure": {"cell": {"a": 6.517, "b": 11.862, "c": 10.852, "beta": 92.34}, "sites": [["Mg", "4a", 0.0111, 0.177, -0.0104], ["B", "4a", 0.0334, 0.1592, 0.6589], ["B", "4a", 0.0782, 0.2819, 0.5697], ["B", "4a", 0.0859, 0.039, 0.5673], ["B", "4a", 0.1595, 0.2355, 0.4236], ["B", "4a", 0.1668, 0.0872, 0.4208], ["B", "4a", 0.2401, 0.1623, 0.5585], ["B", "4a", 0.2511, 0.3431, 0.949], ["B", "4a", 0.3282, 0.4172, 0.0864], ["B", "4a", 0.3261, 0.269, 0.0849], ["B", "4a", 0.4037, 0.2201, 0.9398], ["B", "4a", 0.4129, 0.4619, 0.9395], ["B", "4a", 0.4572, 0.3404, 0.8482], ["H", "4a", 0.063, 0.1591, 0.7679], ["H", "4a", 0.0777, 0.343, 0.9071], ["H", "4a", 0.1528, 0.0463, 0.1138], ["H", "4a", 0.1365, 0.3676, 0.6154], ["H", "4a", 0.2035, 0.2188, 0.1443], ["H", "4a", 0.2101, 0.4683, 0.1451], ["H", "4a", 0.2757, 0.2877, 0.3616], ["H", "4a", 0.2879, 0.0383, 0.3618], ["H", "4a", 0.3349, 0.1349, 0.8958], ["H", "4a", 0.35, 0.453, 0.3908], ["H", "4a", 0.4131, 0.1651, 0.6], ["H", "4a", 0.4266, 0.3404, 0.7398]], "relaxed_in": "r²SCAN+rVV10", "starting_structure": "a guess, made by putting other elements into another crystal's structure, and relaxing or resizing it with learned potentials"}, "values": {"electron_mass_mₑ": 2.0, "electron_masses_by_direction_mₑ": {"along b": 1.0, "along a": 2.8, "normal to the ab plane": 6.0}, "electron_mass_within_layers_mₑ": 1.5, "electron_density_of_states_mass_mₑ": 3.0, "effective_density_of_conduction_states_at_300_K_per_cm3": 1.3e+20, "conduction_bottom_at": "near k = (0, 1, 0.22)", "distance_to_the_next_conduction_band_eV": 0.0, "hole_mass_mₑ": 2.4, "hole_masses_by_direction_mₑ": {"along b": 1.8, "at 20° from the normal to the ab plane": 2.0, "at 20° from a": 5.1}, "hole_mass_within_layers_mₑ": 2.5, "hole_density_of_states_mass_mₑ": 3.3, "effective_density_of_valence_states_at_300_K_per_cm3": 1.5e+20, "valence_top_at": "near k = (0.13, 0, −0.18)", "distance_to_the_next_valence_band_eV": 0.0}, "ground_state": {"method": "r²SCAN+rVV10", "program": "dft", "energy_above_hull_meV_per_atom": 0, "magnetic_order": "none"}, "run_times": {"this_property": ["r²SCAN+rVV10 single point with band energies, 7 runs (50 atoms, 24 k-points): from 9 s (bands at 2 k-points) to 1.7 min (bands at 320 k-points) on 16 vCPUs, summing to 4.1 min.", "BoltzTraP2, band interpolation and Boltzmann transport (50 atoms, 11 bands, 581 irreducible k-points): 15 s on 4 vCPUs (Intel Xeon).", "Together these used 67 vCPU-minutes."]}}